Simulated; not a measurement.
{"material": "Pnma Cr₃C₂(100) on P6₃/mmc CuScO₂(11-20)", "family": "metals on semiconductors and insulators", "design": {"substrate": "CuScO2", "film": "Cr3C2", "fit": 1}, "method": "One abrupt interface between two stoichiometric slabs in vacuum, at 0 K, with the film strained to the substrate. Indices are on the axes of each space group's standard setting. Each crystal was relaxed beforehand in r²SCAN+rVV10 in VASP. The learned potential PET-MAD ranked its faces and endings, and with D3 chose the arrangement, and but for magnetic metals and some other magnets set the film's thinning and inner displacements and each slab's far face, which DFT holds as they are. r²SCAN+rVV10 in our DFT code (PAW, 480 eV, dipole correction) relaxed up to 6 Å on each side of the interface, and the same atoms of each slab alone, for up to three pairs of endings. The values are those of the pair with the highest work of separation less the cost of its two cuts, which is the potential's less what the bare slabs gain in DFT. Band edges are those of the unstrained bulk crystals in HSE06, plus any spin–orbit shift from r²SCAN in VASP, lined up by the atoms' potentials in each slab's middle, and followed to the interface along any field there.", "check_against_measurements": {"summary": "The barriers were compared with published measurements on 249 pairs, whatever face was measured and with a pair's two barriers related by its measured gap, and were 0.45 eV off for electrons and 0.53 for holes (root mean square), with the largest misses on wide gaps. Their differences between two substrates under one metal beat predicting none, though for electrons only narrowly without the gaps of over 5 eV, but those between two metals on one substrate didn't: they were 0.44 eV off against 0.38, though 70% of those measured at 0.2 eV or more had the right sign. The works were compared with those of 62 pairs, mostly from liquid drops on ceramics or glass and then raised by 28% (the median by which the solid metals' calculated surface energies exceed their liquids' measured surface tensions), and were 0.76 J/m² too high on average, most of all on nitrides, SiC and diamond, and their differences were worse than predicting none (1.04 against 0.54 J/m²). The dipole is unchecked. Where two metals' barriers were calculated to differ by 0.65 eV or more, the measured difference was typically a third of that, so a ranking of metals is the calculation's, and may not hold in real contacts. The 25 electron barriers that were calculated at 0.6 eV or less, with 1.5 eV or more for holes, were 0.5 eV too low on average. About a fifth of the library was added after this comparison: most of its magnets, ordered alloys and semimetals, every crystal of over 24 atoms, and those with Pr, Nd or a noble gas. Eleven electron barriers with those metals, seven of them Cr's, were then 0.77 eV off, or 0.43 without Cr on BN, which was 2.2 eV too low. Three more were stopped unfinished.", "properties": {"electron barrier": {"bar": "missed, with an error in a change of substrate of 0.63 eV, against a bar of 0.40 and 1.31 for predicting no change", "least_change_taken_as_resolved": "0.65 eV"}, "hole barrier": {"bar": "missed, with an error in a change of substrate of 0.80 eV, against a bar of 0.40 and 1.71 for predicting no change", "least_change_taken_as_resolved": "0.8 eV"}}, "failed": {"a barrier's change between two metals on one substrate": "an error of 0.44 eV, against a bar of 0.40 and 0.38 for predicting no change", "work of separation": "an error in a change of 1.04 J/m², against a bar of 0.45 and 0.54 for predicting no change"}}, "known_limit": "Against measurements of liquid metals on crystals with a gap, this method's works of separation did worse than predicting no change. They are those of ideal, clean faces, and can be many times the measured ones, above all on diamond, SiC and nitrides.", "warnings": ["Cr₃C₂ is taken to have no magnetic order, and so has no spin here, whether or not r²SCAN would give it a moment.", "Nothing tests how far the two crystals would react in time, or whether this interface could be grown. Other faces, endings or oxygen contents can give very different values."], "substrate": {"formula": "CuScO2", "space_group": "P6_3/mmc", "lattice_lengths_A": [3.212, 3.212, 11.378], "face": "(11-20)", "cells_in_the_ending": 1, "outer_planes_before_relaxing": "Cu₂Sc₂O₄, Cu₂Sc₂O₄ at 1.6 Å", "on_the_relaxed_bare_face": "each element's outermost atom lies at a depth of 0.0 Å for O, 0.1 Å for Sc and 0.1 Å for Cu", "hse06_gap_eV": 3.65, "r2scan_rvv10_gap_without_spin_orbit_coupling_eV": 2.55, "spin_orbit_coupling_included": true, "bare_ionisation_energy_eV": 4.91, "bare_electron_affinity_eV": 1.25}, "film": {"formula": "Cr3C2", "space_group": "Pnma", "lattice_lengths_A": [5.432, 2.79, 11.383], "face": "(100)", "cells_in_the_ending": 1, "outer_planes_before_relaxing": "Cr₂, CrC at 0.7 Å, CrC at 1.2 Å, CrC at 1.6 Å", "on_the_relaxed_bare_face": "each element's outermost atom lies at a depth of 0.0 Å for Cr and 0.6 Å for C", "note": "The lattice lengths are the unstrained crystal's, and the bare levels the strained film's.", "bare_work_function_eV": 4.57}, "fit": "2 cells of Cr₃C₂(100) on 1 of CuScO₂(11-20), with [010] along [1-100], in 63.3 Å² and 176 atoms; the film is strained by +0.0% and −0.3% in the plane and +0.2% along its normal", "values": {"electron_barrier_eV": 1.73, "hole_barrier_eV": 1.92, "work_of_separation_J_per_m2": 2.01, "shortest_distance_across_A": 1.89, "interface_dipole_eV": 1.58}, "standard_errors": {}, "definitions": {"electron_barrier_eV": "The substrate's conduction edge less the Fermi level.", "hole_barrier_eV": "The Fermi level less the substrate's valence edge.", "work_of_separation_J_per_m2": "The energy to part the interface into two relaxed slabs, with the film still strained.", "shortest_distance_across_A": "The shortest distance between an atom of the substrate and one of the film.", "interface_dipole_eV": "How far joining raises the film's levels against the substrate's, from where a common vacuum level puts them."}, "search": ["the learned potential PET-MAD, with D3's dispersion, relaxed 30 placings of 3 pairs of endings, and has a work of separation of 2.08 J/m² for this one", "CuScO₂ ends, before relaxing and in one cell of its face, in Cu₂Sc₂O₄, Cu₂Sc₂O₄ at 1.6 Å", "Cr₃C₂ ends, before relaxing and in one cell of its face, in Cr₂, CrC at 0.7 Å, CrC at 1.2 Å, CrC at 1.6 Å"], "other_endings": ["in the same DFT with Cr₃C₂ ending in CrC, CrC at 0.6 Å, CrC at 1.0 Å, CrC at 1.5 Å, which ranks 0.12 J/m² behind: electron barrier 1.89 eV, hole barrier 1.76 eV, dipole +1.50 eV and work of separation 1.87 J/m², with a bare work function of 4.65 eV for Cr₃C₂ and Cr–O nearest across (its joined cell's furthest atom, of Cu, moved 1.10 Å; less sure, for the start of a reaction or of mixing)", "in the same DFT with Cr₃C₂ ending in Cr, CrC at 0.6 Å, CrC at 1.1 Å, CrC at 1.5 Å (the cut goes through a plane of Cr₂, and leaves it partly filled, with Cr), which ranks 0.16 J/m² behind: electron barrier 1.57 eV, hole barrier 2.08 eV, dipole +1.32 eV and work of separation 1.76 J/m², with a bare work function of 4.14 eV for Cr₃C₂ and Cr–O nearest across (its joined cell's furthest atom, of Cu, moved 0.76 Å)"], "bonding": "shortest distance across 1.89 Å (Cr–O, the film's atom first); contacts within 1.17 times their covalent radii and 0.7 Å of both atoms' shortest: Cr–O 7.9 per nm² at 1.89–2.34 Å, C–Sc 1.6 per nm² at 2.29 Å, Cr–Cu 12.6 per nm² at 2.49–3.14 Å, Cr–Sc 4.7 per nm² at 2.66–2.89 Å", "structure": {"cell_A": [[5.564, 0.0, 0.0], [0.0, 11.378, 0.0], [0.0, 0.0, 43.2]], "symbols": "Cu Cu Sc Sc O O O O Cu Cu Sc Sc O O O O Cu Cu Sc Sc O O O O Cu Cu Sc Sc O O O O Cu Cu Sc Sc O O O O Cu Cu Sc Sc O O O O Cu Cu Sc Sc O O O O Cu Cu Sc Sc O O O O Cu Cu Sc Sc O O O O Cu Cu Sc Sc O O O O Cu Cu Sc Sc O O O O Cu Cu Sc Sc O O O O C Cr Cr C C Cr Cr C Cr Cr C Cr Cr C C Cr Cr C Cr Cr C Cr Cr C C Cr Cr C Cr Cr C Cr Cr C C Cr Cr C Cr Cr C Cr Cr C C Cr Cr C Cr Cr C Cr Cr C C Cr Cr C Cr Cr C Cr Cr C C Cr Cr C Cr Cr C Cr Cr C C Cr Cr C Cr Cr", "substrate_atoms": 96, "positions_from_the_learned_potential_A": [[1.07, 2.84, 7.17], [4.5, 8.53, 7.17], [2.78, 11.37, 7.15], [2.78, 5.68, 7.15], [1.07, 1.03, 7.03], [4.49, 10.33, 7.04], [4.49, 6.72, 7.03], [1.07, 4.65, 7.04], [3.66, 2.84, 8.63], [1.9, 8.53, 8.63], [5.56, 11.38, 8.46], [5.56, 5.69, 8.46], [3.71, 1.03, 8.57], [1.85, 10.35, 8.58], [1.85, 6.72, 8.58], [3.71, 4.66, 8.58], [0.94, 2.84, 10.15], [4.63, 8.53, 10.14], [2.78, 0.0, 10.22], [2.78, 5.69, 10.22], [0.93, 1.01, 10.16], [4.64, 10.36, 10.17], [4.63, 6.7, 10.17], [0.93, 4.67, 10.17], [3.71, 2.84, 11.76], [1.85, 8.53, 11.76], [5.56, 0.0, 11.76], [5.56, 5.69, 11.76], [3.71, 1.02, 11.76], [1.85, 10.36, 11.76], [1.85, 6.71, 11.76], [3.71, 4.67, 11.76], [0.93, 2.84, 13.37], [4.64, 8.53, 13.37], [2.78, 0.0, 13.37], [2.78, 5.69, 13.37], [0.93, 1.02, 13.37], [4.64, 10.36, 13.37], [4.64, 6.71, 13.37], [0.93, 4.67, 13.37], [3.71, 2.84, 14.97], [1.85, 8.53, 14.97], [5.56, 0.0, 14.97], [5.56, 5.69, 14.97], [3.71, 1.02, 14.97], [1.85, 10.36, 14.97], [1.85, 6.71, 14.97], [3.71, 4.67, 14.97], [0.93, 2.84, 16.58], [4.64, 8.53, 16.58], [2.78, 0.0, 16.58], [2.78, 5.69, 16.58], [0.93, 1.02, 16.58], [4.64, 10.36, 16.58], [4.64, 6.71, 16.58], [0.93, 4.67, 16.58], [3.71, 2.84, 18.18], [1.85, 8.53, 18.18], [5.56, 0.0, 18.18], [5.56, 5.69, 18.18], [3.71, 1.02, 18.18], [1.85, 10.36, 18.18], [1.85, 6.71, 18.18], [3.71, 4.67, 18.18], [0.96, 2.84, 19.69], [4.64, 8.54, 19.8], [2.77, 11.37, 19.78], [2.81, 5.71, 19.75], [0.92, 1.02, 19.79], [4.62, 10.37, 19.81], [4.67, 6.7, 19.8], [0.97, 4.66, 19.75], [3.68, 2.83, 21.42], [1.88, 8.53, 21.43], [5.53, 0.07, 21.37], [0.05, 5.59, 21.33], [3.65, 1.02, 21.45], [1.81, 10.37, 21.42], [1.87, 6.7, 21.38], [3.74, 4.65, 21.35], [0.98, 2.73, 24.16], [4.48, 8.55, 22.89], [2.67, 11.37, 23.04], [2.83, 5.65, 22.94], [0.88, 1.03, 23.01], [4.51, 10.37, 22.96], [4.67, 6.75, 22.88], [1.01, 4.63, 22.98], [3.8, 2.81, 24.13], [2.05, 8.38, 24.41], [5.53, 11.25, 24.44], [0.15, 5.83, 24.37], [3.72, 1.07, 24.77], [1.62, 10.15, 24.51], [2.05, 6.58, 24.69], [3.96, 4.62, 24.31], [3.81, 6.57, 36.02], [5.2, 7.95, 36.17], [3.81, 11.11, 35.73], [3.81, 9.21, 35.55], [5.2, 3.62, 35.42], [5.21, 5.54, 35.18], [3.81, 2.31, 35.01], [5.2, 0.71, 34.92], [5.2, 9.71, 34.23], [3.81, 7.53, 34.15], [3.81, 5.28, 33.59], [5.2, 3.76, 33.47], [3.81, 0.41, 33.27], [3.81, 2.4, 32.98], [5.2, 8.13, 32.76], [5.2, 6.12, 32.46], [3.81, 9.48, 32.17], [5.2, 11.04, 32.06], [5.2, 1.88, 31.58], [3.81, 4.12, 31.4], [3.82, 6.4, 30.9], [5.2, 7.94, 30.71], [3.82, 11.27, 30.51], [3.81, 9.26, 30.15], [5.2, 3.6, 30.08], [5.2, 5.61, 29.74], [3.81, 2.27, 29.56], [5.21, 0.75, 29.41], [5.21, 9.78, 28.77], [3.78, 7.6, 28.56], [3.75, 5.43, 28.14], [5.15, 3.83, 28.04], [3.84, 0.4, 27.92], [3.77, 2.4, 27.55], [5.24, 8.22, 27.32], [5.18, 6.2, 27.1], [3.86, 9.48, 26.75], [5.2, 11.03, 26.7], [5.04, 1.79, 26.25], [3.84, 4.55, 26.14], [1.03, 6.57, 36.02], [2.42, 7.95, 36.17], [1.03, 11.11, 35.73], [1.03, 9.21, 35.55], [2.41, 3.62, 35.42], [2.42, 5.54, 35.18], [1.03, 2.31, 35.01], [2.42, 0.71, 34.92], [2.42, 9.71, 34.23], [1.03, 7.53, 34.15], [1.03, 5.28, 33.59], [2.42, 3.76, 33.47], [1.03, 0.41, 33.27], [1.03, 2.4, 32.98], [2.42, 8.13, 32.76], [2.42, 6.12, 32.46], [1.03, 9.48, 32.17], [2.42, 11.04, 32.06], [2.42, 1.88, 31.58], [1.03, 4.12, 31.4], [1.02, 6.41, 30.9], [2.42, 7.94, 30.72], [1.03, 11.27, 30.49], [1.04, 9.26, 30.15], [2.42, 3.61, 30.07], [2.42, 5.61, 29.75], [1.03, 2.28, 29.53], [2.42, 0.77, 29.44], [2.42, 9.81, 28.78], [1.07, 7.61, 28.55], [1.06, 5.42, 28.09], [2.44, 3.86, 28.02], [1.02, 0.45, 27.81], [1.0, 2.39, 27.52], [2.44, 8.22, 27.31], [2.34, 6.19, 26.68], [1.12, 9.51, 26.6], [2.46, 10.94, 26.92], [2.51, 1.78, 26.22], [1.03, 3.98, 26.33]], "relaxed_positions_A": [[1.07, 2.84, 7.17], [4.5, 8.53, 7.17], [2.78, 11.37, 7.15], [2.78, 5.68, 7.15], [1.07, 1.03, 7.03], [4.49, 10.33, 7.04], [4.49, 6.72, 7.03], [1.07, 4.65, 7.04], [3.66, 2.84, 8.63], [1.9, 8.53, 8.63], [5.56, 11.38, 8.46], [5.56, 5.69, 8.46], [3.71, 1.03, 8.57], [1.85, 10.35, 8.58], [1.85, 6.72, 8.58], [3.71, 4.66, 8.58], [0.94, 2.84, 10.15], [4.63, 8.53, 10.14], [2.78, 0.0, 10.22], [2.78, 5.69, 10.22], [0.93, 1.01, 10.16], [4.64, 10.36, 10.17], [4.63, 6.7, 10.17], [0.93, 4.67, 10.17], [3.71, 2.84, 11.76], [1.85, 8.53, 11.76], [5.56, 0.0, 11.76], [5.56, 5.69, 11.76], [3.71, 1.02, 11.76], [1.85, 10.36, 11.76], [1.85, 6.71, 11.76], [3.71, 4.67, 11.76], [0.93, 2.84, 13.37], [4.64, 8.53, 13.37], [2.78, 0.0, 13.37], [2.78, 5.69, 13.37], [0.93, 1.02, 13.37], [4.64, 10.36, 13.37], [4.64, 6.71, 13.37], [0.93, 4.67, 13.37], [3.71, 2.84, 14.97], [1.85, 8.53, 14.97], [5.56, 0.0, 14.97], [5.56, 5.69, 14.97], [3.71, 1.02, 14.97], [1.85, 10.36, 14.97], [1.85, 6.71, 14.97], [3.71, 4.67, 14.97], [0.93, 2.84, 16.58], [4.64, 8.53, 16.58], [2.78, 0.0, 16.58], [2.78, 5.69, 16.58], [0.93, 1.02, 16.58], [4.64, 10.36, 16.58], [4.64, 6.71, 16.58], [0.93, 4.67, 16.58], [3.71, 2.84, 18.18], [1.85, 8.53, 18.18], [5.56, 0.0, 18.18], [5.56, 5.69, 18.18], [3.71, 1.02, 18.18], [1.85, 10.36, 18.18], [1.85, 6.71, 18.18], [3.71, 4.67, 18.18], [0.97, 2.84, 19.68], [4.65, 8.53, 19.81], [2.78, 11.35, 19.8], [2.8, 5.73, 19.78], [0.93, 1.03, 19.76], [4.64, 10.36, 19.79], [4.66, 6.7, 19.79], [0.96, 4.65, 19.75], [3.66, 2.84, 21.41], [1.86, 8.53, 21.43], [5.56, 0.09, 21.37], [0.03, 5.57, 21.36], [3.66, 1.03, 21.4], [1.82, 10.37, 21.4], [1.84, 6.7, 21.39], [3.71, 4.65, 21.35], [0.98, 2.77, 24.16], [4.51, 8.58, 22.85], [2.71, 11.39, 23.04], [2.78, 5.68, 22.99], [0.91, 1.05, 22.97], [4.54, 10.39, 22.92], [4.63, 6.78, 22.84], [0.95, 4.67, 23.04], [3.87, 2.86, 24.11], [2.05, 8.39, 24.43], [5.58, 11.26, 24.43], [0.08, 5.96, 24.4], [3.74, 1.1, 24.69], [1.68, 10.16, 24.44], [2.04, 6.59, 24.71], [3.96, 4.68, 24.33], [3.85, 6.55, 36.02], [5.24, 7.93, 36.17], [3.85, 11.09, 35.73], [3.85, 9.19, 35.55], [5.23, 3.6, 35.41], [5.24, 5.52, 35.17], [3.85, 2.29, 35.01], [5.24, 0.69, 34.92], [5.24, 9.69, 34.23], [3.85, 7.51, 34.14], [3.85, 5.26, 33.59], [5.24, 3.74, 33.46], [3.85, 0.39, 33.27], [3.85, 2.38, 32.98], [5.24, 8.11, 32.76], [5.24, 6.1, 32.46], [3.85, 9.46, 32.17], [5.24, 11.02, 32.06], [5.24, 1.86, 31.58], [3.85, 4.1, 31.4], [3.85, 6.38, 30.9], [5.25, 7.91, 30.72], [3.85, 11.25, 30.49], [3.85, 9.25, 30.15], [5.24, 3.56, 30.08], [5.24, 5.57, 29.77], [3.85, 2.24, 29.54], [5.24, 0.7, 29.38], [5.23, 9.78, 28.78], [3.83, 7.6, 28.62], [3.8, 5.39, 28.12], [5.24, 3.8, 28.03], [3.85, 0.39, 27.89], [3.82, 2.41, 27.54], [5.27, 8.21, 27.36], [5.23, 6.21, 27.15], [3.91, 9.44, 26.73], [5.24, 11.02, 26.69], [5.09, 1.78, 26.24], [3.87, 4.33, 26.19], [1.07, 6.55, 36.02], [2.46, 7.93, 36.17], [1.07, 11.09, 35.73], [1.07, 9.19, 35.55], [2.45, 3.6, 35.41], [2.46, 5.52, 35.17], [1.07, 2.29, 35.01], [2.46, 0.69, 34.92], [2.46, 9.69, 34.23], [1.07, 7.51, 34.14], [1.07, 5.26, 33.59], [2.46, 3.74, 33.46], [1.07, 0.39, 33.27], [1.07, 2.38, 32.98], [2.46, 8.11, 32.76], [2.46, 6.1, 32.46], [1.07, 9.46, 32.17], [2.46, 11.02, 32.06], [2.46, 1.86, 31.58], [1.07, 4.1, 31.4], [1.07, 6.38, 30.91], [2.46, 7.91, 30.73], [1.07, 11.25, 30.48], [1.07, 9.24, 30.14], [2.45, 3.56, 30.09], [2.46, 5.56, 29.76], [1.06, 2.23, 29.53], [2.45, 0.75, 29.41], [2.47, 9.76, 28.79], [1.09, 7.64, 28.61], [1.08, 5.4, 28.14], [2.45, 3.81, 28.04], [1.07, 0.43, 27.79], [1.05, 2.37, 27.48], [2.48, 8.17, 27.33], [2.4, 6.15, 26.89], [1.13, 9.46, 26.6], [2.48, 10.83, 26.95], [2.55, 1.85, 26.18], [1.1, 4.04, 26.3]], "largest_force_eV_per_A": 0.05}, "run_times": ["structure search with the learned potential PET-MAD and D3 (176 atoms): 712 s on 16 vCPUs (AMD EPYC).", "r²SCAN+rVV10 potentials and edges of a bulk crystal in our DFT code (8 atoms): 4 s on 16 vCPUs (AMD EPYC).", "HSE06 band edges of a bulk crystal in our DFT code (8 atoms): 6 s on 16 vCPUs (AMD EPYC).", "r²SCAN+rVV10 relaxation of a slab in our DFT code, 8 runs (80 to 176 atoms): 74 to 2,969 s each on 16 vCPUs (AMD EPYC, Intel Xeon).", "r²SCAN+rVV10 single point of a slab in our DFT code, 7 runs (80 to 176 atoms): 79 to 1,465 s each on 16 vCPUs (AMD EPYC, Intel Xeon)."]}